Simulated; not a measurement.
{"reaction": "Ru(PhEt)(chd) + OH → Ru(cyclo[C(CHCH3)CHCHCHCHCH])(chd) + H2O", "what": "Abstraction in the gas: OH takes H from C.", "abbreviations": {"PhEt": "ethylbenzene, C8H10", "chd": "1,3-cyclohexadiene, C6H8"}, "about": "One reaction of two uncharged molecules in the gas. The first is a precursor for atomic layer or chemical vapour deposition, a fragment of one or the product of its earlier exchanges, and the other a co-reactant, etchant, by-product or radical that it may meet. Such reactions run where doses overlap, and are only analogues of those on a surface. The reaction was listed by rule, so the same pair may react faster in another way, and its molecules may never have been made. Each is taken as a monomer, though some, such as BH3 and many of Al's, dimerise. Formulas show which atoms are joined, and no multiple bonds.", "method": {"program": "PySCF 2.15.1, in Gaussian basis sets with density fitting. Elements beyond Kr have scalar-relativistic core potentials, and lighter ones no relativity.", "search": "The learned potential OrbMol-v2 searched each molecule's shapes, conformers and spins. It sought the path from random guesses with the bonds half made, and by drawing the free molecules together, and followed each saddle down on both sides. Isomers of one complex are taken to interconvert freely.", "structures": "The lowest few forms of each molecule and the lowest path's saddles were relaxed in ωB97X-D3(BJ), in def2-TZVP with def2-SVP on C and H. So were that path's intermediates, and the reactants' complex and the deepest one where the potential binds them by over 34 kJ/mol, in one whole spin. That functional also gave the harmonic vibrations (by finite differences), the dipoles, the Mayer bond orders and the Hirshfeld charges, whose free atoms are spherical, spin-restricted Hartree–Fock ones.", "energies": "Single points on those structures in def2-TZVPD, with no counterpoise correction. ωB97M-V is the main method, and each molecule has the spin that is lowest in it. Open shells are unrestricted, and so is a singlet saddle, pair's complex or molecule with a partly filled d shell, where ωB97X-D3(BJ) finds that lower. Those states were tested for stability only in that functional, from which the others start. The d⁰ molecules of Cr, Ru and Os were tested too, unless a doubt says otherwise, but are taken as open shells only where all four functionals prefer that by 8 kJ/mol or more, since exact exchange favours it. Other singlet molecules are restricted and untested. r²SCAN has no exact exchange, and usually puts barriers too low. Spin–orbit coupling is left out, but for the levels of free O, OH and halogen atoms, which are from separate first-order PBE0 runs in our DFT code.", "thermal_terms": "Ideal gases at 1 bar, of rigid rotors with unscaled harmonic vibrations, each in one conformer. The entropy of modes under about 100 cm⁻¹ is damped by Grimme's formula. All the methods share these terms.", "rates": "Transition-state theory from the free reactants over each saddle, with Eckart's tunnelling. That is in series with their meeting, as hard spheres 5 Å across, and with the products' parting, by detailed balance with such a meeting (or for a single product, with its falling apart at kT/h). They're forward rates, in the limit of high pressure, with any complex in a steady state. An error of 10 kJ/mol changes one eightfold at 300 °C. The shared entropies' error can be tenfold too, and isn't in the spread."}, "known_errors": ["Against measurements on small molecules, ωB97M-V missed three of our five marks. Its reaction enthalpies are off by 7 kJ/mol on average (8%) in 27 cases with no transition metal, which passed, and by 20 (24%) in 14 with one, which missed. Its 16 rates of abstraction are off threefold on average, which passed. Its 12 other rates are off twentyfold, and their changes between like cases by 106%, which missed. The worst are its only two of transition metals: Ti(NMe2)4 with NH3 is ten million times too slow, for no known reason, and Fe(CO)4 with H2, which changes spin, 20,000 times too fast. Its 20 activation energies are off by 7 kJ/mol (42%), which missed. In that order CCSD(T), which lacks that Ti case, is off by 6%, 16%, elevenfold, eightfold and 21%. Four more cases have no calculated rate. Nearly all the rates are of silanes and germanes, and none is of Mo, W, Ru, Rh or Ir, nor of an exchange between centres, a silylation, an addition to an oxo or a transfer of O.", "In 47 random cases with a rate, most of them small, a separate search from other random starts gave one over ten times higher in 1 (2%), by 300,000 times, and over ten times lower in 2.", "DFT refines only the potential's lowest saddle for a stage, unless that fails. "], "molecules": {"Ru(PhEt)(chd)": {"spin": "singlet", "reacting_bonds": ["C–H 1.10 Å, order 0.94"], "charges_e": ["Ru +0.32", "C -0.07"], "dipole_D": 2.2, "symmetry_number": 1}, "OH": {"spin": "doublet", "dipole_D": 1.75, "symmetry_number": 1}, "Ru(cyclo[C(CHCH3)CHCHCHCHCH])(chd)": {"spin": "doublet", "charges_e": ["Ru +0.33"], "dipole_D": 1.77, "symmetry_number": 1}, "H2O": {"spin": "singlet", "reacting_bonds": ["O–H 0.96 Å, order 1.00"], "dipole_D": 2.05, "symmetry_number": 2}}, "reaction_enthalpy_at_298_K_kJ_mol": {"ωB97M-V": -111.3, "PW6B95-D3(BJ)": -121.7, "PBE0-D3(BJ)": -119.3, "r²SCAN-D4": -128.2, "range": "16.9 kJ/mol, 14% of their mean size", "signs": "agree"}, "of_which_zero_point_kJ_mol": -3.6, "reaction_entropy_at_298_K_J_mol_K": 12.7, "ωB97M-V_reaction_free_energy_at_1_bar_kJ_mol": {"100 °C": -116.2, "200 °C": -117.8, "300 °C": -119.5, "400 °C": -121.2}, "paths": [{"whole_spin": "doublet", "tries": 224, "path": "The lowest that one search found. A lower one may exist.", "another_search": "Those tries were in two searches, and the other's path is 3.1 powers of ten slower at 300 °C in ωB97M-V.", "stages": [{"saddle_between": "the reactants' complex and the products' complex, by descents on the potential, whose saddle is like this one", "imaginary_mode_cm-1": "1516i", "enthalpy_over_the_free_reactants_at_298_K_kJ_mol": {"ωB97M-V": -54.9, "PW6B95-D3(BJ)": -60.0, "PBE0-D3(BJ)": -66.2, "r²SCAN-D4": -90.0, "range": "35.1 kJ/mol, 52% of their mean size", "signs": "agree"}, "of_which_zero_point_kJ_mol": -2.5, "entropy_at_298_K_J_mol_K": -152.8, "parting": ["C–H 1.41 Å, order 0.49"], "forming": ["O–H 1.24 Å, order 0.45"], "other_bonds_between_the_two": ["Ru–O 2.14 Å, order 0.44"], "charge_on_the_first_reactants_atoms_e": 0.15, "spin_on_them": 0.94, "structure_Å": "Ru 0.00 0.00 0.00; C 0.93 -3.48 -2.46; H 0.99 -3.58 -1.36; H 1.95 -3.63 -2.86; H 0.31 -4.31 -2.82; C 0.32 -2.15 -2.86; H -0.15 -2.12 -3.85; H -0.70 -1.84 -1.94; C 0.90 -0.91 -2.45; C 1.75 -0.83 -1.29; H 2.26 -1.72 -0.94; C 2.06 0.42 -0.69; H 2.84 0.48 0.08; C 1.36 1.58 -1.10; H 1.54 2.54 -0.61; C 0.52 1.50 -2.23; H 0.00 2.41 -2.57; C 0.37 0.32 -2.95; H -0.28 0.29 -3.83; C 0.64 0.14 2.01; H 1.67 0.38 2.28; C -0.31 1.17 1.72; H -0.02 2.23 1.75; C -1.57 0.71 1.23; H -2.25 1.48 0.85; C -2.24 -0.49 1.90; H -2.71 -0.16 2.85; H -3.07 -0.84 1.26; C -1.23 -1.62 2.14; H -1.22 -1.94 3.20; H -1.50 -2.50 1.54; C 0.17 -1.18 1.72; H 0.92 -1.97 1.73; O -1.33 -1.35 -0.98; H -2.12 -0.92 -1.32"}], "lowest_complexes_found": [{"what": "the reactants' complex", "enthalpy_over_the_free_reactants_at_298_K_kJ_mol": {"ωB97M-V": -140.8, "PW6B95-D3(BJ)": -136.6, "PBE0-D3(BJ)": -131.9, "r²SCAN-D4": -147.0, "range": "15.1 kJ/mol, 11% of their mean size", "signs": "agree"}, "entropy_at_298_K_J_mol_K": -124.2, "parting": ["C–H 1.10 Å, order 0.94"], "forming": ["O–H 2.62 Å, order 0.00"], "other_bonds_between_the_two": ["Ru–O 1.96 Å, order 0.81"], "charge_on_the_first_reactants_atoms_e": 0.31, "spin_on_them": 0.97}]}], "rates": {"caution": "Some of these results are doubtful; see the notes after them.", "°C": [100, 200, 300, 400], "log10_rate_constant_cm3_per_molecule_and_s": {"ωB97M-V": [-9.3, -9.2, -9.4, -9.6], "PW6B95-D3(BJ)": [-9.3, -9.2, -9.2, -9.4], "PBE0-D3(BJ)": [-9.3, -9.2, -9.2, -9.2], "r²SCAN-D4": [-9.3, -9.2, -9.2, -9.1], "range": [0.0, 0.0, 0.2, 0.5]}, "ωB97M-V_log10_chance_per_collision": [0.0, 0.0, -0.2, -0.5], "ωB97M-V_limited_at_300_°C_by": "the reactants' meeting, so this is only a ceiling, and the need to line up can make the real rate far lower", "ωB97M-V_tunnelling_factor_at_the_highest_saddle": [1.0, 1.0, 1.0, 1.0], "notes_on_the_results": {"caution": ["The other search's path has a saddle, whose enthalpy in ωB97M-V is -12 kJ/mol over the free reactants, and gives a log10 rate constant of -12.5 at 300 °C. The path here may go through as narrow a pass, whose entropy its ceiling leaves out, so the real rate may be as low as that."]}}, "doubts": ["Some of these results are doubtful; see the notes after them."], "notes_on_the_results": {"doubts": ["Its highest saddle lies below the free reactants in electronic energy, where transition-state theory overstates the rate. No barrier was sought on the way into the complex before it.", "The other search's path has a saddle, whose enthalpy in ωB97M-V is -12 kJ/mol over the free reactants, and gives a log10 rate constant of -12.5 at 300 °C. The path here may go through as narrow a pass, whose entropy its ceiling leaves out, so the real rate may be as low as that."]}, "run_times": ["search over shapes, conformers and spins, with the learned potential OrbMol-v2, 2 runs (32 to 33 atoms): 214 to 227 s each on 16 vCPUs (AMD EPYC).", "ωB97X-D3(BJ) relaxations and vibrations, and single points in four functionals, in PySCF, 2 runs (32 to 33 atoms): 4,570 to 9,396 s each on 16 vCPUs (AMD EPYC, Intel Xeon).", "search over shapes, conformers and spins, with the learned potential OrbMol-v2, 2 runs (2 to 3 atoms): 9 to 13 s each on 4 vCPUs (Intel Xeon).", "ωB97X-D3(BJ) relaxations and vibrations, and single points in four functionals, in PySCF, 2 runs (2 to 3 atoms): 7 to 18 s each on 4 vCPUs (AMD EPYC).", "search for a reaction's path, with the learned potential OrbMol-v2, 2 runs (35 atoms): 1,807 to 3,223 s each on 16 vCPUs (AMD EPYC).", "ωB97X-D3(BJ) saddle search and vibrations, and single points in four functionals, in PySCF, 2 runs (35 atoms): 12,486 to 18,163 s each on 16 vCPUs (AMD EPYC).", "ωB97X-D3(BJ) relaxation of a complex, its vibrations, and single points in four functionals, in PySCF, 2 runs (35 atoms): 10,417 to 10,682 s each on 16 vCPUs (AMD EPYC)."]}